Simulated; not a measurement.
{"material": "amorphous La₅₂Si₄₈ oxide", "family": "silicate, aluminate and oxynitride glasses", "design": {"Al": 0, "Mg": 0, "Sr": 0, "La": 52, "Y": 0, "Sc": 0, "Ta": 0, "Ti": 0, "nitrogen": 0}, "nominal_atomic_percent": {"La": 18.98, "Si": 17.52, "O": 63.5}, "method": "One small cell of this glass, which a learned potential quenched from the melt. r²SCAN in the DFT code relaxed the atoms without spin, in a cell whose volume the potential had set, and HSE06 was run on the result. A gap lies between a cell's highest filled and lowest empty levels at Γ, so tail and defect states count. The formation energy is from the elements' crystals and O₂ and N₂ molecules, with no correction. The quench is many orders of magnitude faster than any real melt's, and the glass has no hydrogen or pores, so a deposited film may be denser or lighter. This composition may crystallise or unmix when it is really melted.", "check_against_measurements": "None of these values has been checked against measurements.", "atoms_in_the_cell": {"La": 14, "O": 49, "Si": 14}, "shows_crystalline_order": false, "formation_energy_ev_per_atom": -3.368, "r2scan_gap_ev": 4.52, "hse06_gap_ev": 5.769, "relaxation": {"converged": true, "steps": 12, "energy_change_ev": -0.159, "largest_force_left_ev_per_angstrom": 0.029}, "structure_from_the_learned_potential": {"cubic_cell_side_angstrom": 10.444, "positions_angstrom": {"La": [[6.69, 6.295, 4.491], [9.157, 6.942, 7.345], [1.578, 3.879, 7.358], [5.504, 3.48, 6.1], [0.751, 0.629, 5.619], [5.329, 0.92, 10.036], [6.255, 4.522, 1.217], [1.709, 9.407, 9.057], [5.064, 6.883, 7.872], [10.15, 0.987, 2.01], [4.027, 8.01, 1.388], [3.759, 1.235, 2.96], [7.305, 0.113, 5.983], [0.203, 5.266, 3.596]], "O": [[0.798, 8.758, 6.745], [6.103, 2.062, 1.767], [5.466, 1.159, 7.184], [3.906, 3.604, 2.729], [3.488, 10.273, 5.765], [7.323, 7.831, 8.543], [6.956, 7.637, 0.768], [8.409, 1.919, 3.056], [0.112, 7.28, 9.225], [6.483, 5.539, 6.664], [9.193, 4.314, 7.553], [9.461, 10.116, 4.335], [4.904, 3.247, 9.974], [3.154, 2.266, 6.354], [3.772, 0.04, 1.015], [5.139, 8.623, 9.706], [1.771, 8.088, 0.615], [7.909, 8.382, 3.08], [10.271, 7.502, 3.968], [2.385, 4.157, 10.142], [5.977, 1.401, 4.324], [9.078, 0.111, 7.444], [2.359, 5.723, 3.16], [7.842, 4.59, 9.914], [0.577, 5.733, 0.979], [6.644, 3.857, 3.651], [7.852, 2.619, 6.051], [10.353, 0.302, 9.942], [1.04, 6.081, 6.415], [9.601, 7.932, 1.153], [0.567, 3.226, 1.646], [8.217, 8.181, 5.575], [4.958, 6.084, 2.67], [4.544, 5.825, 10.214], [2.803, 7.58, 7.833], [1.478, 0.917, 3.464], [5.39, 8.39, 5.815], [0.029, 3.981, 9.571], [3.324, 0.477, 8.393], [0.039, 3.222, 5.496], [8.185, 5.907, 2.332], [0.577, 1.71, 7.837], [3.814, 4.602, 7.982], [4.242, 9.166, 3.494], [2.804, 7.805, 5.229], [7.27, 10.094, 10.109], [8.775, 5.159, 5.206], [8.637, 2.172, 9.103], [4.299, 5.078, 4.955]], "Si": [[8.209, 7.411, 1.791], [3.808, 5.08, 3.399], [1.837, 7.504, 6.511], [8.912, 3.769, 9.099], [0.407, 7.242, 0.351], [0.938, 4.219, 0.461], [9.11, 8.542, 4.247], [8.994, 3.737, 5.974], [3.866, 0.927, 6.956], [3.916, 4.454, 9.609], [4.04, 8.854, 5.049], [6.849, 2.28, 3.222], [9.731, 1.027, 8.615], [6.783, 8.599, 9.857]]}}, "structure_relaxed_by_dft": {"cubic_cell_side_angstrom": 10.444, "positions_angstrom": {"La": [[6.746, 6.311, 4.467], [8.996, 6.827, 7.375], [1.562, 3.866, 7.398], [5.48, 3.5, 5.945], [0.709, 0.589, 5.618], [5.242, 0.884, 10.087], [6.363, 4.563, 1.129], [1.685, 9.384, 9.031], [5.043, 6.881, 7.816], [10.123, 0.983, 1.983], [3.942, 7.924, 1.452], [3.707, 1.196, 3.036], [7.253, 0.089, 6.012], [0.333, 5.364, 3.655]], "O": [[0.756, 8.748, 6.756], [5.919, 2.151, 1.794], [5.442, 1.206, 7.15], [3.783, 3.567, 3.455], [3.477, 10.356, 5.698], [7.26, 7.883, 8.539], [6.962, 7.543, 0.736], [8.339, 1.997, 2.84], [0.09, 7.123, 9.174], [6.635, 5.592, 6.69], [9.307, 4.258, 7.515], [9.344, 10.165, 4.338], [4.952, 3.256, 9.956], [3.121, 2.3, 6.399], [3.693, 0.005, 1.046], [5.076, 8.601, 9.762], [1.742, 8.021, 0.549], [7.936, 8.388, 3.016], [10.297, 7.59, 3.924], [2.439, 4.128, 10.132], [6.024, 1.378, 4.308], [9.024, 0.109, 7.485], [2.506, 5.913, 3.129], [7.935, 4.719, 9.782], [0.616, 5.666, 0.99], [6.62, 3.869, 3.675], [7.878, 2.623, 6.006], [10.31, 0.282, 9.965], [1.062, 6.066, 6.297], [9.612, 7.861, 1.075], [0.725, 3.164, 1.654], [8.217, 8.159, 5.546], [5.031, 5.967, 2.616], [4.563, 5.811, 10.217], [2.765, 7.562, 7.818], [1.413, 0.84, 3.467], [5.36, 8.476, 5.874], [0.069, 3.914, 9.59], [3.318, 0.426, 8.366], [0.088, 3.192, 5.451], [8.217, 5.885, 2.32], [0.576, 1.655, 7.863], [3.827, 4.619, 7.963], [4.278, 9.137, 3.496], [2.763, 7.891, 5.234], [7.197, 10.067, 10.219], [8.852, 5.139, 5.169], [8.634, 2.19, 9.12], [4.468, 5.488, 5.068]], "Si": [[8.23, 7.382, 1.751], [3.873, 5.18, 3.564], [1.804, 7.508, 6.498], [8.962, 3.773, 9.066], [0.404, 7.139, 0.295], [1.0, 4.162, 0.459], [9.089, 8.569, 4.225], [9.046, 3.71, 5.923], [3.85, 0.955, 6.951], [3.962, 4.454, 9.579], [4.025, 8.89, 5.061], [6.794, 2.305, 3.185], [9.706, 1.017, 8.639], [6.716, 8.587, 9.894]]}}, "run_times": ["a learned potential's quench at 7 K/ps in LAMMPS, 4 melts to a run, 4 runs (400 atoms): 2,274 to 2,333 s each on 4 vCPUs (Intel Xeon).", "a learned potential's quench of 6 small cells in LAMMPS (82 atoms): 184 s on 4 vCPUs (AMD EPYC).", "r²SCAN relaxation, 6 runs (77 to 82 atoms): 36 to 179 s each on 16 vCPUs (AMD EPYC, Intel Xeon).", "r²SCAN single point, 6 runs (77 to 82 atoms): 8 to 16 s each on 16 vCPUs (AMD EPYC, Intel Xeon).", "HSE06 single point, 6 runs (77 to 82 atoms): 20 to 63 s each on 16 vCPUs (AMD EPYC, Intel Xeon)."]}